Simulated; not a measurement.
{"formula": "La4ZrSn3", "space_group": "I4/mcm", "property": "plasma frequency and Fermi velocity", "method": {"name": "r²SCAN", "program": "The DFT code and BoltzTraP2 26.3.1", "known_error": "In our tests on 28 metals, its plasma frequencies missed the measured ones by 13% in the median and were mostly too high, most of all in the magnets Fe and FeSn, at 1.7 and 2.6 times the measured."}, "notes": ["BoltzTraP2 interpolated the bands from 780 irreducible k-points. The sums over the Fermi surface are at 300 K, without spin–orbit coupling. The plasma frequency is Drude's, unscreened. All electrons are taken to have one mean free path λ, which isn't calculated. Correlations that make electrons heavier are left out.", "These are the figures of the magnetic order that is given, and can change much with that order.", "The remaining notes are on the crystal's structure and ground state.", "r²SCAN can give a metal moments that are too large, or that the real one lacks, and can choose the wrong order."], "values": {"plasma_frequency_eV": 2.13, "rms_fermi_velocity_1e5_m_per_s": 2.75, "resistivity_times_mean_free_path_1e-16_ohm_m2": 33.2, "lowest_plasma_frequency_eV": 1.83, "highest_plasma_frequency_eV": 2.64, "resistivity_times_mean_free_path_along_best_axis_1e-16_ohm_m2": 24.4, "resistivity_times_mean_free_path_along_worst_axis_1e-16_ohm_m2": 40.4, "spin_polarisation_of_current_percent": 3}, "structure": {"cell": {"a": 12.465, "c": 6.228}, "sites": [["La", "16k", 0.09, 0.2257, 0], ["Zr", "4b", 0, 0.5, 0.25], ["Sn", "4a", 0, 0, 0.25], ["Sn", "8h", 0.1485, 0.6485, 0]], "relaxed_in": "r²SCAN", "starting_structure": "a guess, made by putting other elements into another crystal's structure, and relaxing or resizing it with learned potentials"}, "ground_state": {"method": "r²SCAN", "program": "dft", "energy_above_hull_meV_per_atom": 4, "magnetic_order": "ferromagnetic"}, "notes_on_the_results": {"notes": ["The plasma frequency is 1.83 eV in the ab plane and 2.64 along c, with a root mean square of 2.13.", "The resistivity times λ is 40.4 × 10⁻¹⁶ Ω m² in the ab plane and 24.4 along c, with a harmonic mean of 33.2.", "The mean plasma frequency is 1.53 eV for the majority spin and 1.48 eV for the minority spin, which add in squares. In these sums the two spins have 0.33 and 0.36 states per eV and atom, with root-mean-square velocities of 2.86 and 2.64 × 10⁵ m/s. With one relaxation time, the current's spin polarisation is 3%, in favour of the majority spin."]}, "run_times": {"this_property": ["r²SCAN single point with band energies, 8 runs (16 atoms, 192 k-points, spin-polarised): from 52 s (bands at 26 k-points) to 2.6 min (bands at 320 k-points) on 16 vCPUs (AMD EPYC), summing to 17 min.", "BoltzTraP2, band interpolation and Boltzmann transport, 4 runs (16 atoms): from 3 s (19 bands, 26 irreducible k-points) to 10 s (22 bands, 780 irreducible k-points) on 4 vCPUs (Intel Xeon), summing to 20 s.", "Together these used 4.5 vCPU-hours."]}}